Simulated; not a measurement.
{"material": "Pnma Na₂S₅(011) on Pnma YAlO₃(100)", "family": "junctions of semiconductors and insulators", "design": {"substrate": "YAlO3", "film": "Na2S5", "fit": 1}, "method": "One abrupt interface between two stoichiometric slabs in vacuum, at 0 K, with the film strained to the substrate. Indices are on the axes of each space group's standard setting. Each crystal was relaxed beforehand in r²SCAN+rVV10 in VASP. The learned potential PET-MAD ranked its faces and endings, and with D3 chose the arrangement, and but for magnetic metals and some other magnets set the film's thinning and inner displacements and each slab's far face, which DFT holds as they are. r²SCAN+rVV10 in our DFT code (PAW, 480 eV, dipole correction) relaxed up to 6 Å on each side of the interface, and the same atoms of each slab alone, for up to three pairs of endings. The values are those of the pair with the highest work of separation less the cost of its two cuts, which is the potential's less what the bare slabs gain in DFT. Band edges are those of the unstrained bulk crystals in HSE06, plus any spin–orbit shift from r²SCAN in VASP, lined up by the atoms' potentials in each slab's middle, and followed to the interface along any field there.", "check_against_measurements": {"summary": "The valence offsets were compared with published measurements on 103 pairs, whatever face was measured, and the conduction offsets on 40, many of them derived from measured gaps. They were 0.91 and 0.93 eV off (root mean square). Half of the valence offsets were within 0.38 eV, but 19 missed by over 1 eV, and the worst by 3.9 eV. Sorted afterwards, those with a face that is said to be made neutral by a partly filled plane, or with a warning of a field, did no better than predicting no change, and those with a gap of over 6 eV were about 1.2 eV off. The work and the dipole are unchecked. About a fifth of the library was added after this comparison: most of its magnets, ordered alloys and semimetals, every crystal of over 24 atoms, and those with Pr, Nd or a noble gas.", "properties": {"valence offset": {"bar": "missed, with a mean error in a change of 0.92 eV, against a bar of 0.35 and 1.76 for predicting no change", "least_change_taken_as_resolved": "0.95 eV"}, "conduction offset": {"bar": "missed, with a mean error in a change of 0.70 eV, against a bar of 0.35 and 1.42 for predicting no change", "least_change_taken_as_resolved": "0.95 eV"}}}, "warnings": ["Only those faces of Na₂S₅ that have small cells were tried, so it may have one of lower energy.", "Nothing tests how far the two crystals would react in time, or whether this interface could be grown. Other faces, endings or oxygen contents can give very different values."], "caution": "Some of these results are doubtful; see the notes after them.", "substrate": {"formula": "YAlO3", "space_group": "Pnma", "lattice_lengths_A": [5.308, 7.359, 5.168], "face": "(100)", "cells_in_the_ending": 1, "outer_planes_before_relaxing": "O₂, YAl₂O at 1.0 Å, YO at 1.3 Å, O₂ at 2.2 Å", "on_the_relaxed_bare_face": "each element's outermost atom lies at a depth of 0.0 Å for O, 0.6 Å for Y and 1.0 Å for Al", "hse06_gap_eV": 7.36, "r2scan_rvv10_gap_without_spin_orbit_coupling_eV": 6.24, "spin_orbit_coupling_included": true, "bare_ionisation_energy_eV": 7.95, "bare_electron_affinity_eV": 0.59}, "film": {"formula": "Na2S5", "space_group": "Pnma", "lattice_lengths_A": [7.573, 14.385, 5.74], "face": "(011)", "cells_in_the_ending": 1, "outer_planes_before_relaxing": "NaS₄, S₄ at 1.5 Å, Na₂S₂ at 2.5 Å, Na₄ at 2.9 Å (the cut goes through a plane of Na₂S₈, and leaves it partly filled, with NaS₄)", "on_the_relaxed_bare_face": "each element's outermost atom lies at a depth of 0.0 Å for S and 0.8 Å for Na", "note": "The lattice lengths are the unstrained crystal's, and the bare levels the strained film's.", "hse06_gap_eV": 2.78, "r2scan_rvv10_gap_without_spin_orbit_coupling_eV": 1.96, "spin_orbit_coupling_included": false, "bare_ionisation_energy_eV": 5.29, "bare_electron_affinity_eV": 2.51}, "fit": "1 cell of Na₂S₅(011) on 3 of YAlO₃(100), with [100] along [010], in 114.1 Å² and 322 atoms; the film is strained by +0.1% and −2.8% in the plane and +1.2% along its normal", "values": {"valence_offset_eV": 1.71, "conduction_offset_eV": -2.86, "work_of_separation_J_per_m2": 0.41, "shortest_distance_across_A": 2.3, "interface_dipole_eV": -0.95, "alignment": "straddling (type I), with the lower conduction edge in Na₂S₅ and the higher valence edge in Na₂S₅"}, "standard_errors": {}, "definitions": {"valence_offset_eV": "The film's valence edge less the substrate's.", "conduction_offset_eV": "The film's conduction edge less the substrate's.", "work_of_separation_J_per_m2": "The energy to part the interface into two relaxed slabs, with the film still strained.", "shortest_distance_across_A": "The shortest distance between an atom of the substrate and one of the film.", "interface_dipole_eV": "How far joining raises the film's levels against the substrate's, from where a common vacuum level puts them."}, "search": ["the learned potential PET-MAD, with D3's dispersion, relaxed 32 placings, and has a work of separation of 0.47 J/m² for this one", "YAlO₃ ends, before relaxing and in one cell of its face, in O₂, YAl₂O at 1.0 Å, YO at 1.3 Å, O₂ at 2.2 Å", "Na₂S₅ ends, before relaxing and in one cell of its face, in NaS₄, S₄ at 1.5 Å, Na₂S₂ at 2.5 Å, Na₄ at 2.9 Å (the cut goes through a plane of Na₂S₈, and leaves it partly filled, with NaS₄)"], "other_endings": [], "bonding": "shortest distance across 2.30 Å (Na–O, the film's atom first); contacts within 1.17 times their covalent radii and 0.7 Å of both atoms' shortest: Na–O 1.8 per nm² at 2.30–2.38 Å, S–Y 3.5 per nm² at 2.90–3.31 Å", "structure": {"cell_A": [[0.0, 7.359, 0.0], [-15.504, 0.0, 0.0], [0.0, 0.0, 56.0]], "symbols": "O O Y O Al Al O Y O O O O Y O Al Al O Y O O O O Y O Al Al O Y O O O O Y O Al Al O Y O O O O Y O Al Al O Y O O O O Y O Al Al O Y O O O O Y O Al Al O Y O O O O Y O Al Al O Y O O O O Y O Al Al O Y O O O O Y O Al Al O Y O O O O Y O Al Al O Y O O O O Y O Al Al O Y O O O O Y O Al Al O Y O O O O Y O Al Al O Y O O O O Y O Al Al O Y O O O O Y O Al Al O Y O O O O Y O Al Al O Y O O O O Y O Al Al O Y O O O O Y O Al Al O Y O O O O Y O Al Al O Y O O O O Y O Al Al O Y O O S S Na S S S S S S S S Na Na Na Na Na Na S S S S S S S S S S Na Na S S S S S S S S S S Na Na Na Na Na Na S S S S S S S S S S Na Na S S S S S S S S S S Na Na Na Na Na Na S S S S S S S S S S Na Na S S S S S S S S S S Na Na Na Na Na Na S S S S S S S S Na S S", "substrate_atoms": 210, "positions_from_the_learned_potential_A": [[-6.82, 3.56, 7.14], [-6.82, 0.12, 7.14], [-7.61, 5.52, 7.8], [-9.91, 1.84, 7.86], [-10.46, 0.09, 8.14], [-10.46, 3.59, 8.14], [-5.38, 5.52, 8.07], [-7.72, 1.84, 8.22], [-8.83, 3.98, 9.1], [-8.83, 7.06, 9.1], [-6.21, 3.37, 9.7], [-6.2, 0.31, 9.7], [-10.22, 5.52, 10.41], [-8.18, 1.84, 10.59], [-7.76, 0.02, 10.7], [-7.76, 3.66, 10.7], [-7.33, 5.52, 10.78], [-5.22, 1.84, 11.03], [-9.26, 4.01, 11.82], [-9.26, 7.03, 11.82], [-6.69, 3.36, 12.28], [-6.69, 0.32, 12.28], [-7.81, 5.52, 13.1], [-9.91, 1.84, 13.27], [-10.34, 0.0, 13.38], [-10.34, 3.68, 13.38], [-5.6, 5.52, 13.49], [-7.69, 1.84, 13.66], [-8.82, 4.0, 14.48], [-8.82, 7.04, 14.48], [-6.23, 3.36, 14.94], [-6.23, 0.32, 14.94], [-10.28, 5.52, 15.76], [-8.18, 1.84, 15.92], [-7.75, 0.0, 16.03], [-7.75, 3.68, 16.03], [-7.32, 5.52, 16.15], [-5.23, 1.84, 16.31], [-9.27, 4.0, 17.13], [-9.27, 7.04, 17.13], [-6.69, 3.36, 17.59], [-6.69, 0.32, 17.59], [-7.81, 5.52, 18.41], [-9.91, 1.84, 18.58], [-10.34, 0.0, 18.69], [-10.34, 3.68, 18.69], [-5.6, 5.52, 18.8], [-7.69, 1.84, 18.97], [-8.79, 4.0, 19.75], [-8.8, 7.03, 19.77], [-6.23, 3.37, 20.27], [-6.23, 0.31, 20.27], [-10.25, 5.53, 21.02], [-8.16, 1.84, 21.24], [-7.74, 0.0, 21.39], [-7.75, 3.68, 21.39], [-7.34, 5.52, 21.53], [-5.27, 1.86, 21.69], [-9.36, 3.93, 22.29], [-9.32, 7.09, 22.35], [-6.69, 3.36, 23.02], [-6.68, 0.33, 23.03], [-7.73, 5.55, 23.92], [-10.15, 1.84, 24.02], [-10.21, 7.29, 23.92], [-10.26, 3.78, 23.84], [-5.54, 5.54, 24.18], [-7.86, 1.88, 24.46], [-8.78, 3.84, 24.8], [-8.73, 7.24, 24.95], [-1.65, 3.56, 7.14], [-1.65, 0.12, 7.14], [-2.44, 5.52, 7.8], [-4.74, 1.84, 7.86], [-5.29, 0.09, 8.14], [-5.29, 3.59, 8.14], [-0.22, 5.52, 8.07], [-2.55, 1.84, 8.22], [-3.67, 3.98, 9.1], [-3.67, 7.06, 9.1], [-1.04, 3.37, 9.7], [-1.04, 0.31, 9.7], [-5.05, 5.52, 10.41], [-3.02, 1.84, 10.59], [-2.59, 0.02, 10.7], [-2.59, 3.66, 10.7], [-2.16, 5.52, 10.78], [-0.05, 1.84, 11.03], [-4.09, 4.01, 11.82], [-4.09, 7.03, 11.82], [-1.52, 3.36, 12.28], [-1.52, 0.32, 12.28], [-2.64, 5.52, 13.1], [-4.74, 1.84, 13.27], [-5.17, 0.0, 13.38], [-5.17, 3.68, 13.38], [-0.43, 5.52, 13.49], [-2.52, 1.84, 13.66], [-3.65, 4.0, 14.48], [-3.65, 7.04, 14.48], [-1.07, 3.36, 14.94], [-1.07, 0.32, 14.94], [-5.11, 5.52, 15.76], [-3.01, 1.84, 15.92], [-2.58, 0.0, 16.03], [-2.58, 3.68, 16.03], [-2.15, 5.52, 16.15], [-0.06, 1.84, 16.31], [-4.1, 4.0, 17.13], [-4.1, 7.04, 17.13], [-1.52, 3.36, 17.59], [-1.52, 0.32, 17.59], [-2.64, 5.52, 18.41], [-4.74, 1.84, 18.58], [-5.17, 0.0, 18.69], [-5.17, 3.68, 18.69], [-0.43, 5.52, 18.8], [-2.52, 1.84, 18.97], [-3.63, 4.0, 19.77], [-3.63, 7.03, 19.77], [-1.06, 3.37, 20.26], [-1.06, 0.31, 20.26], [-5.12, 5.51, 21.06], [-2.99, 1.84, 21.25], [-2.58, 7.35, 21.38], [-2.59, 3.68, 21.39], [-2.15, 5.51, 21.51], [-0.11, 1.84, 21.65], [-4.13, 3.98, 22.39], [-4.12, 7.05, 22.36], [-1.48, 3.34, 23.01], [-1.48, 0.33, 23.01], [-2.65, 5.51, 23.87], [-4.85, 1.83, 23.97], [-5.01, 7.29, 23.93], [-5.05, 3.74, 24.01], [-0.46, 5.52, 24.23], [-2.67, 1.85, 24.44], [-3.5, 3.82, 24.98], [-3.51, 7.22, 24.95], [-11.99, 3.56, 7.14], [-11.98, 0.12, 7.14], [-12.78, 5.52, 7.8], [-15.07, 1.84, 7.86], [-0.12, 0.09, 8.14], [-0.12, 3.59, 8.14], [-10.55, 5.52, 8.07], [-12.88, 1.84, 8.22], [-14.0, 3.98, 9.1], [-14.0, 7.06, 9.1], [-11.37, 3.37, 9.7], [-11.37, 0.31, 9.7], [-15.39, 5.52, 10.41], [-13.35, 1.84, 10.59], [-12.92, 0.02, 10.7], [-12.92, 3.66, 10.7], [-12.5, 5.52, 10.78], [-10.39, 1.84, 11.03], [-14.43, 4.01, 11.82], [-14.43, 7.03, 11.82], [-11.85, 3.36, 12.28], [-11.85, 0.32, 12.28], [-12.98, 5.52, 13.1], [-15.07, 1.84, 13.27], [0.0, 0.0, 13.38], [0.0, 3.68, 13.38], [-10.77, 5.52, 13.49], [-12.86, 1.84, 13.66], [-13.99, 4.0, 14.48], [-13.99, 7.04, 14.48], [-11.4, 3.36, 14.94], [-11.4, 0.32, 14.94], [-15.44, 5.52, 15.76], [-13.35, 1.84, 15.92], [-12.92, 0.0, 16.03], [-12.92, 3.68, 16.03], [-12.49, 5.52, 16.15], [-10.4, 1.84, 16.31], [-14.44, 4.0, 17.13], [-14.44, 7.04, 17.13], [-11.85, 3.36, 17.59], [-11.85, 0.32, 17.59], [-12.98, 5.52, 18.41], [-15.07, 1.84, 18.58], [0.0, 0.0, 18.69], [0.0, 3.68, 18.69], [-10.77, 5.52, 18.8], [-12.86, 1.84, 18.97], [-13.98, 4.0, 19.75], [-13.97, 7.04, 19.76], [-11.41, 3.34, 20.24], [-11.41, 0.33, 20.25], [-15.47, 5.52, 21.01], [-13.36, 1.84, 21.23], [-12.92, 0.0, 21.34], [-12.92, 3.68, 21.33], [-12.46, 5.52, 21.42], [-10.43, 1.83, 21.66], [-14.46, 4.02, 22.34], [-14.46, 7.01, 22.35], [-11.9, 3.37, 22.98], [-11.89, 0.32, 22.98], [-12.94, 5.52, 23.68], [-15.11, 1.83, 23.9], [-15.37, 7.25, 23.89], [-15.37, 3.78, 23.9], [-10.79, 5.54, 24.12], [-13.01, 1.84, 24.43], [-13.88, 3.9, 24.94], [-13.89, 7.11, 24.96], [-7.75, 6.2, 48.72], [-0.14, 0.41, 48.86], [-11.83, 1.16, 48.04], [-2.05, 1.09, 48.6], [-9.65, 5.41, 48.51], [-6.49, 5.39, 47.33], [-14.47, 1.23, 47.32], [-2.94, 7.32, 47.15], [-10.6, 6.45, 46.98], [-3.34, 3.64, 46.11], [-10.97, 2.9, 46.14], [-8.71, 0.97, 46.01], [-1.13, 5.45, 46.18], [-12.73, 5.11, 45.69], [-4.93, 1.33, 45.77], [-1.31, 1.77, 45.64], [-8.84, 4.69, 45.6], [-6.67, 6.49, 45.58], [-14.47, 7.32, 45.69], [-7.05, 2.83, 44.56], [-14.86, 3.61, 44.65], [-3.47, 4.82, 44.45], [-11.19, 1.67, 44.49], [-9.84, 6.11, 43.26], [-2.1, 0.38, 43.24], [-8.05, 1.64, 43.21], [-0.29, 4.82, 43.26], [-13.83, 1.4, 43.17], [-6.02, 5.07, 43.15], [-4.02, 1.12, 42.99], [-11.75, 5.32, 43.01], [-2.2, 4.05, 42.99], [-9.95, 2.43, 43.01], [-8.59, 5.39, 41.77], [-0.86, 1.17, 41.77], [-5.0, 7.24, 41.66], [-12.76, 6.54, 41.7], [-5.36, 3.58, 40.76], [-13.13, 2.86, 40.74], [-10.88, 1.01, 40.69], [-3.09, 5.44, 40.68], [-14.84, 5.08, 40.43], [-7.08, 1.39, 40.43], [-3.29, 1.78, 40.17], [-11.06, 4.71, 40.18], [-8.81, 6.57, 40.1], [-1.03, 7.3, 40.12], [-9.16, 2.9, 39.19], [-1.41, 3.61, 39.16], [-5.57, 4.76, 39.09], [-13.31, 1.63, 39.09], [-11.98, 6.12, 37.84], [-4.22, 0.36, 37.84], [-10.15, 1.69, 37.85], [-2.42, 4.84, 37.85], [-0.4, 1.4, 37.73], [-8.15, 5.07, 37.73], [-6.15, 1.08, 37.62], [-13.88, 5.31, 37.61], [-4.32, 4.02, 37.62], [-12.07, 2.43, 37.62], [-10.72, 5.39, 36.38], [-2.99, 1.17, 36.37], [-7.13, 7.24, 36.27], [-14.89, 6.54, 36.3], [-7.49, 3.58, 35.37], [-15.26, 2.86, 35.35], [-13.01, 1.01, 35.29], [-5.22, 5.44, 35.29], [-1.46, 5.08, 35.04], [-9.21, 1.39, 35.03], [-5.42, 1.78, 34.78], [-13.19, 4.71, 34.78], [-10.94, 6.57, 34.7], [-3.16, 7.3, 34.72], [-11.29, 2.9, 33.79], [-3.53, 3.61, 33.76], [-7.7, 4.76, 33.69], [-15.44, 1.63, 33.7], [-14.09, 6.17, 32.45], [-6.34, 0.31, 32.42], [-12.28, 1.69, 32.46], [-4.54, 4.79, 32.4], [-2.59, 1.39, 32.32], [-10.25, 5.06, 32.37], [-8.25, 1.07, 32.25], [-0.5, 5.37, 32.3], [-6.44, 3.99, 32.22], [-14.2, 2.43, 32.22], [-12.88, 5.46, 30.92], [-5.17, 1.04, 30.85], [-9.21, 7.24, 30.85], [-1.54, 6.52, 30.94], [-9.38, 3.36, 30.26], [-1.98, 2.82, 29.79], [-15.24, 1.04, 29.92], [-7.41, 5.38, 29.92], [-3.54, 5.08, 29.59], [-11.35, 1.44, 29.75], [-7.54, 1.55, 28.99], [-15.28, 4.55, 29.72], [-13.23, 6.65, 29.26], [-5.32, 7.14, 29.22], [-13.33, 3.05, 28.34], [-6.46, 2.97, 26.71], [-10.14, 4.83, 29.02], [-2.09, 1.7, 28.06], [-14.23, 1.64, 27.17], [-7.45, 4.76, 27.06], [-13.97, 5.43, 26.68], [-9.53, 4.41, 27.12], [-0.69, 2.42, 26.74]], "relaxed_positions_A": [[-6.82, 3.56, 7.14], [-6.82, 0.12, 7.14], [-7.61, 5.52, 7.8], [-9.91, 1.84, 7.86], [-10.46, 0.09, 8.14], [-10.46, 3.59, 8.14], [-5.38, 5.52, 8.07], [-7.72, 1.84, 8.22], [-8.83, 3.98, 9.1], [-8.83, 7.06, 9.1], [-6.21, 3.37, 9.7], [-6.2, 0.31, 9.7], [-10.22, 5.52, 10.41], [-8.18, 1.84, 10.59], [-7.76, 0.02, 10.7], [-7.76, 3.66, 10.7], [-7.33, 5.52, 10.78], [-5.22, 1.84, 11.03], [-9.26, 4.01, 11.82], [-9.26, 7.03, 11.82], [-6.69, 3.36, 12.28], [-6.69, 0.32, 12.28], [-7.81, 5.52, 13.1], [-9.91, 1.84, 13.27], [-10.34, 0.0, 13.38], [-10.34, 3.68, 13.38], [-5.6, 5.52, 13.49], [-7.69, 1.84, 13.66], [-8.82, 4.0, 14.48], [-8.82, 7.04, 14.48], [-6.23, 3.36, 14.94], [-6.23, 0.32, 14.94], [-10.28, 5.52, 15.76], [-8.18, 1.84, 15.92], [-7.75, 0.0, 16.03], [-7.75, 3.68, 16.03], [-7.32, 5.52, 16.15], [-5.23, 1.84, 16.31], [-9.27, 4.0, 17.13], [-9.27, 7.04, 17.13], [-6.69, 3.36, 17.59], [-6.69, 0.32, 17.59], [-7.81, 5.52, 18.41], [-9.91, 1.84, 18.58], [-10.34, 0.0, 18.69], [-10.34, 3.68, 18.69], [-5.6, 5.52, 18.8], [-7.69, 1.84, 18.97], [-8.8, 4.0, 19.76], [-8.8, 7.04, 19.78], [-6.23, 3.37, 20.27], [-6.23, 0.31, 20.28], [-10.25, 5.53, 21.01], [-8.16, 1.84, 21.27], [-7.73, -0.0, 21.39], [-7.74, 3.69, 21.39], [-7.33, 5.52, 21.52], [-5.27, 1.85, 21.7], [-9.35, 3.94, 22.3], [-9.31, 7.08, 22.36], [-6.68, 3.37, 23.01], [-6.67, 0.31, 23.02], [-7.73, 5.55, 23.91], [-10.16, 1.84, 24.03], [-10.21, 7.28, 23.92], [-10.25, 3.78, 23.85], [-5.55, 5.53, 24.21], [-7.85, 1.87, 24.42], [-8.78, 3.84, 24.83], [-8.72, 7.24, 24.95], [-1.65, 3.56, 7.14], [-1.65, 0.12, 7.14], [-2.44, 5.52, 7.8], [-4.74, 1.84, 7.86], [-5.29, 0.09, 8.14], [-5.29, 3.59, 8.14], [-0.22, 5.52, 8.07], [-2.55, 1.84, 8.22], [-3.67, 3.98, 9.1], [-3.67, 7.06, 9.1], [-1.04, 3.37, 9.7], [-1.04, 0.31, 9.7], [-5.05, 5.52, 10.41], [-3.02, 1.84, 10.59], [-2.59, 0.02, 10.7], [-2.59, 3.66, 10.7], [-2.16, 5.52, 10.78], [-0.05, 1.84, 11.03], [-4.09, 4.01, 11.82], [-4.09, 7.03, 11.82], [-1.52, 3.36, 12.28], [-1.52, 0.32, 12.28], [-2.64, 5.52, 13.1], [-4.74, 1.84, 13.27], [-5.17, 0.0, 13.38], [-5.17, 3.68, 13.38], [-0.43, 5.52, 13.49], [-2.52, 1.84, 13.66], [-3.65, 4.0, 14.48], [-3.65, 7.04, 14.48], [-1.07, 3.36, 14.94], [-1.07, 0.32, 14.94], [-5.11, 5.52, 15.76], [-3.01, 1.84, 15.92], [-2.58, 0.0, 16.03], [-2.58, 3.68, 16.03], [-2.15, 5.52, 16.15], [-0.06, 1.84, 16.31], [-4.1, 4.0, 17.13], [-4.1, 7.04, 17.13], [-1.52, 3.36, 17.59], [-1.52, 0.32, 17.59], [-2.64, 5.52, 18.41], [-4.74, 1.84, 18.58], [-5.17, 0.0, 18.69], [-5.17, 3.68, 18.69], [-0.43, 5.52, 18.8], [-2.52, 1.84, 18.97], [-3.64, 4.0, 19.78], [-3.63, 7.04, 19.77], [-1.07, 3.36, 20.27], [-1.06, 0.31, 20.27], [-5.12, 5.51, 21.05], [-2.99, 1.84, 21.29], [-2.58, 7.34, 21.37], [-2.59, 3.69, 21.38], [-2.15, 5.51, 21.51], [-0.11, 1.84, 21.66], [-4.13, 3.98, 22.41], [-4.12, 7.05, 22.38], [-1.47, 3.36, 23.0], [-1.47, 0.31, 23.0], [-2.64, 5.5, 23.87], [-4.88, 1.82, 23.98], [-5.01, 7.28, 23.94], [-5.05, 3.74, 24.02], [-0.45, 5.51, 24.26], [-2.68, 1.84, 24.38], [-3.49, 3.8, 24.97], [-3.5, 7.23, 24.96], [-11.99, 3.56, 7.14], [-11.98, 0.12, 7.14], [-12.78, 5.52, 7.8], [-15.07, 1.84, 7.86], [-0.12, 0.09, 8.14], [-0.12, 3.59, 8.14], [-10.55, 5.52, 8.07], [-12.88, 1.84, 8.22], [-14.0, 3.98, 9.1], [-14.0, 7.06, 9.1], [-11.37, 3.37, 9.7], [-11.37, 0.31, 9.7], [-15.39, 5.52, 10.41], [-13.35, 1.84, 10.59], [-12.92, 0.02, 10.7], [-12.92, 3.66, 10.7], [-12.5, 5.52, 10.78], [-10.39, 1.84, 11.03], [-14.43, 4.01, 11.82], [-14.43, 7.03, 11.82], [-11.85, 3.36, 12.28], [-11.85, 0.32, 12.28], [-12.98, 5.52, 13.1], [-15.07, 1.84, 13.27], [0.0, 0.0, 13.38], [0.0, 3.68, 13.38], [-10.77, 5.52, 13.49], [-12.86, 1.84, 13.66], [-13.99, 4.0, 14.48], [-13.99, 7.04, 14.48], [-11.4, 3.36, 14.94], [-11.4, 0.32, 14.94], [-15.44, 5.52, 15.76], [-13.35, 1.84, 15.92], [-12.92, 0.0, 16.03], [-12.92, 3.68, 16.03], [-12.49, 5.52, 16.15], [-10.4, 1.84, 16.31], [-14.44, 4.0, 17.13], [-14.44, 7.04, 17.13], [-11.85, 3.36, 17.59], [-11.85, 0.32, 17.59], [-12.98, 5.52, 18.41], [-15.07, 1.84, 18.58], [0.0, 0.0, 18.69], [0.0, 3.68, 18.69], [-10.77, 5.52, 18.8], [-12.86, 1.84, 18.97], [-13.98, 4.0, 19.76], [-13.98, 7.04, 19.77], [-11.41, 3.34, 20.25], [-11.4, 0.33, 20.25], [-15.47, 5.52, 21.01], [-13.36, 1.84, 21.26], [-12.91, -0.0, 21.33], [-12.92, 3.68, 21.33], [-12.46, 5.52, 21.42], [-10.42, 1.83, 21.65], [-14.45, 4.02, 22.36], [-14.44, 7.01, 22.36], [-11.89, 3.38, 22.98], [-11.88, 0.31, 22.98], [-12.92, 5.52, 23.68], [-15.15, 1.83, 23.94], [-15.37, 7.24, 23.9], [-15.37, 3.79, 23.9], [-10.78, 5.53, 24.14], [-13.02, 1.84, 24.38], [-13.87, 3.89, 24.94], [-13.87, 7.12, 24.97], [-7.74, 6.22, 48.75], [-0.12, 0.43, 48.89], [-11.81, 1.18, 48.07], [-2.03, 1.11, 48.63], [-9.64, 5.43, 48.54], [-6.47, 5.41, 47.36], [-14.46, 1.25, 47.36], [-2.92, 7.34, 47.18], [-10.58, 6.47, 47.02], [-3.33, 3.66, 46.15], [-10.96, 2.92, 46.18], [-8.69, 0.99, 46.04], [-1.11, 5.47, 46.21], [-12.71, 5.13, 45.73], [-4.92, 1.35, 45.8], [-1.3, 1.79, 45.67], [-8.83, 4.71, 45.64], [-6.65, 6.52, 45.61], [-14.45, 7.34, 45.72], [-7.03, 2.85, 44.6], [-14.84, 3.63, 44.68], [-3.46, 4.84, 44.48], [-11.17, 1.69, 44.52], [-9.83, 6.13, 43.29], [-2.08, 0.4, 43.27], [-8.03, 1.66, 43.24], [-0.28, 4.84, 43.29], [-13.81, 1.42, 43.21], [-6.01, 5.09, 43.18], [-4.01, 1.14, 43.03], [-11.74, 5.34, 43.04], [-2.18, 4.07, 43.02], [-9.94, 2.46, 43.04], [-8.58, 5.41, 41.81], [-0.85, 1.19, 41.8], [-4.98, 7.26, 41.7], [-12.75, 6.56, 41.73], [-5.34, 3.6, 40.8], [-13.11, 2.88, 40.77], [-10.86, 1.04, 40.72], [-3.08, 5.46, 40.71], [-14.82, 5.1, 40.46], [-7.07, 1.42, 40.46], [-3.28, 1.8, 40.21], [-11.04, 4.73, 40.21], [-8.8, 6.59, 40.13], [-1.02, 7.33, 40.15], [-9.15, 2.92, 39.22], [-1.39, 3.64, 39.19], [-5.56, 4.78, 39.12], [-13.29, 1.65, 39.12], [-11.97, 6.14, 37.88], [-4.2, 0.38, 37.87], [-10.13, 1.72, 37.88], [-2.4, 4.86, 37.88], [-0.38, 1.42, 37.76], [-8.13, 5.1, 37.76], [-6.13, 1.1, 37.65], [-13.87, 5.33, 37.64], [-4.3, 4.04, 37.66], [-12.06, 2.45, 37.66], [-10.71, 5.41, 36.41], [-2.97, 1.19, 36.4], [-7.11, 7.26, 36.3], [-14.88, 6.56, 36.34], [-7.47, 3.6, 35.4], [-15.24, 2.88, 35.38], [-12.99, 1.04, 35.32], [-5.21, 5.46, 35.32], [-1.44, 5.1, 35.07], [-9.2, 1.42, 35.07], [-5.41, 1.8, 34.81], [-13.17, 4.73, 34.81], [-10.93, 6.59, 34.74], [-3.14, 7.33, 34.75], [-11.28, 2.92, 33.83], [-3.52, 3.64, 33.8], [-7.69, 4.78, 33.72], [-15.42, 1.65, 33.73], [-14.07, 6.16, 32.45], [-6.37, 0.36, 32.44], [-12.27, 1.7, 32.5], [-4.55, 4.84, 32.46], [-2.62, 1.42, 32.34], [-10.24, 5.08, 32.38], [-8.28, 1.11, 32.25], [-0.48, 5.35, 32.29], [-6.44, 4.01, 32.25], [-14.19, 2.45, 32.26], [-12.9, 5.45, 30.89], [-5.21, 1.1, 30.87], [-9.25, 7.24, 30.88], [-1.55, 6.56, 30.99], [-9.35, 3.39, 30.3], [-1.99, 2.84, 29.86], [-15.24, 1.09, 29.95], [-7.43, 5.42, 29.93], [-3.58, 5.11, 29.63], [-11.35, 1.49, 29.74], [-7.56, 1.62, 28.92], [-15.36, 4.63, 29.65], [-13.27, 6.68, 29.26], [-5.35, 7.19, 29.24], [-13.45, 3.05, 28.38], [-6.42, 3.02, 26.66], [-10.14, 4.81, 29.0], [-2.17, 1.71, 28.13], [-14.39, 1.66, 27.19], [-7.46, 4.75, 27.11], [-14.02, 5.44, 26.64], [-9.54, 4.29, 27.11], [-0.82, 2.46, 26.78]], "largest_force_eV_per_A": 0.041}, "notes_on_the_results": {"warnings": ["Na₂S₅'s bare levels, and so the dipole, are those of its partly filled plane, and may be far from a real surface's. So may the line-up, where the crystals hardly bond.", "The joined cell has rearranged, moving an atom of S in Na₂S₅ by 2.0 Å, and another search could end elsewhere."]}, "run_times": ["structure search with the learned potential PET-MAD and D3 (322 atoms): 1,033 s on 16 vCPUs (AMD EPYC).", "r²SCAN+rVV10 potentials and edges of a bulk crystal in our DFT code, 2 runs (20 to 28 atoms): 11 to 12 s each on 16 vCPUs (AMD EPYC).", "HSE06 band edges of a bulk crystal in our DFT code (20 atoms): 8 s on 16 vCPUs (AMD EPYC).", "HSE06 band edges of a bulk crystal in our DFT code (28 atoms): 9 s on 60 vCPUs (AMD EPYC).", "r²SCAN+rVV10 relaxation of a slab in our DFT code, 3 runs (112 to 322 atoms): 88 to 1,854 s each on 16 vCPUs (Intel Xeon).", "r²SCAN+rVV10 single point of a slab in our DFT code (322 atoms): 406 s on 60 vCPUs (Intel Xeon).", "r²SCAN+rVV10 single point of a slab in our DFT code, 2 runs (112 to 210 atoms): 88 to 186 s each on 16 vCPUs (Intel Xeon)."]}